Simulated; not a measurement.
{"formula": "Fr2Mg2S3", "space_group": "C2/m", "property": "orbital make-up of the electronic states", "method": {"name": "r²SCAN+rVV10, with Löwdin's projections of the states", "program": "our DFT code", "known_error": "In our tests on 61 crystals, our DFT code and VASP agreed within 0.05 eV on a centre and 1 point on a share nine times in ten, but another choice of orbitals often changes a share by 10 to 60% of itself, and typically moves a centre by 0.1 eV, or by 0.3 for an early metal's d and 0.7 for a metal's p."}, "notes": ["Our DFT code projects the states on free atoms' orbitals, made orthogonal by Löwdin's method, and our own script averages over energy, so counts and shares are approximate.", "A shell's centre is the mean energy of the middle 80% of its filled states, over all its element's atoms, and its marks are the means around their 10% and 90% points. Its count includes its share of the bonds, so a formally empty shell has one too.", "Energies are from the valence-band top, and states are counted down to −17 eV. A shell may have gaps between its marks, so its centre is a mean and needn't be a level. Weight in a distant band can pull a mark far out, and the centre too.", "The shares of the highest filled and the lowest empty state are means over any states that are degenerate with them. Those within 0.3 eV can differ, since a flatter band nearby can outweigh that state.", "The values leave out spin–orbit coupling.", "The remaining notes are on the crystal's structure and ground state.", "Nearly all the compounds of Fr from which the hull is built are copies of like elements' compounds, so a missing competing phase is likelier than usual.", "The gap in r²SCAN+rVV10 is typically 20 to 30% too narrow, by our tests."], "caution": "Some of these results are doubtful; see the notes after them.", "values": {"filled_shells": {"S 3p": {"electrons_per_atom": 5.4, "centre_eV": -1.59, "lower_mark_eV": -3.2, "upper_mark_eV": -0.5}}, "shares_within_0.3_eV_of_the_valence_band_top_percent": {"S 3p": 96, "the rest": 4}, "shares_within_0.3_eV_of_the_conduction_band_bottom_percent": {"S 3p": 3, "the rest": 97}, "shares_of_the_highest_filled_state_percent": {"S 3p": 97, "the rest": 3}, "shares_of_the_lowest_empty_state_percent": {"the rest": 100}}, "structure": {"cell": {"a": 13.7, "b": 4.182, "c": 8.826, "beta": 123.63}, "sites": [["Fr", "4i", 0.4257, 0, 0.6437], ["Mg", "4i", 0.1923, 0, 0.0645], ["S", "2a", 0, 0, 0], ["S", "4i", 0.1953, 0, 0.7833]], "relaxed_in": "r²SCAN+rVV10", "starting_structure": "a guess, made by putting other elements into another crystal's structure, with its cell estimated from like compounds, by learned potentials and a fit to DFT's volumes"}, "ground_state": {"method": "r²SCAN+rVV10", "program": "our DFT code", "energy_above_hull_meV_per_atom": 23, "magnetic_order": "none"}, "notes_on_the_results": {"notes": ["The rest of the states lies in shells that aren't named, such as most elements' outer s, or in no orbital, as between the atoms. At the conduction-band bottom it is so large that the named shells are a poor description. Most metals' empty p shells aren't projected on, so their neighbours' counts and shares take in part of that weight."]}, "run_times": {"this_property": ["Our DFT code, r²SCAN+rVV10 single point with density of states (7 atoms, 7×7×7 k-mesh, 15×15×15 k-mesh for the density of states): 27 s on 16 vCPUs (AMD EPYC)."]}}